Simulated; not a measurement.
{"formula": "La2Pt2Si", "space_group": "Immm", "property": "Bader charges", "method": {"name": "r²SCAN, with Bader's analysis of the density", "program": "our DFT code", "known_error": "In our tests on over 100 crystals, our DFT code's and VASP's mean charges of an element differed by 0.01 e in the median, and by about 0.3 e at most, in perchlorates, where our DFT code's match a calculation with all the electrons."}, "notes": ["A Bader charge is not an oxidation state: in a salt it's usually smaller, and in an alloy it also counts how the atoms share the space.", "Our own script averages the atoms' charges, and gives any maximum of the density on a bond between two like atoms of a non-metal or metalloid to those atoms.", "Electrons between the atoms, as in an electride, count as an atom's unless the density has a maximum there.", "The values leave out spin–orbit coupling."], "values": {"mean_charges_e": {"La": 1.47, "Pt": -1.29, "Si": -0.35}, "mean_basin_volumes_Å3": {"La": 21.5, "Pt": 23.8, "Si": 20.7}}, "structure": {"cell": {"a": 4.397, "b": 5.613, "c": 9.03}, "sites": [["La", "4i", 0, 0, 0.3036], ["Pt", "4g", 0, 0.2529, 0], ["Si", "2b", 0, 0.5, 0.5]], "relaxed_in": "r²SCAN", "starting_structure": "a guess, made by putting other elements into a known structure and scaling its cell"}, "ground_state": {"method": "r²SCAN", "program": "our DFT code", "energy_above_hull_meV_per_atom": 133, "magnetic_order": "none"}, "run_times": {"this_property": ["Our DFT code, r²SCAN single point with Bader charges (5 atoms, 864 k-points): 18 s on 4 vCPUs (AMD EPYC)."]}}